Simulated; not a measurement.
{"formula": "Y2Pd3P", "space_group": "Fmmm", "property": "orbital make-up of the electronic states", "method": {"name": "r²SCAN, with Löwdin's projections of the states", "program": "our DFT code", "known_error": "In our tests on 61 crystals, our DFT code and VASP agreed within 0.05 eV on a centre and 1 point on a share nine times in ten, but another choice of orbitals often changes a share by 10 to 60% of itself, and typically moves a centre by 0.1 eV, or by 0.3 for an early metal's d and 0.7 for a metal's p."}, "notes": ["Our DFT code projects the states on free atoms' orbitals, made orthogonal by Löwdin's method, and our own script averages over energy, so counts and shares are approximate.", "A shell's centre is the mean energy of the middle 80% of its filled states, over all its element's atoms, and its marks are the means around their 10% and 90% points. Its count includes its share of the bonds, so a formally empty shell has one too.", "Energies are from the Fermi level, and states are counted down to −12 eV, or −17 for Y 4d and P 3p. A shell may have gaps between its marks, so its centre is a mean and needn't be a level. Weight in a distant band can pull a mark far out, and the centre too.", "Densities of states are of both spins, and are converged to about 5%, except beside narrow peaks and in dips. Those at the Fermi level are averaged over about 0.1 eV, so beside a steep edge they take in its tail.", "The rest of the states lies in shells that aren't named, such as most elements' outer s, or in no orbital, as between the atoms. Most metals' empty p shells aren't projected on, so their neighbours' counts and shares take in part of that weight.", "The d shell of Y is wide enough to take in part of the neighbours' states, so its weight in the filled states and at the Fermi level can be too high."], "structure": {"cell": {"a": 7.347, "b": 8.508, "c": 15.061}, "sites": [["Y", "8f", 0.25, 0.25, 0.25], ["Y", "8g", 0.2436, 0, 0], ["Pd", "8i", 0, 0, 0.178], ["Pd", "16m", 0, 0.2366, 0.4129], ["P", "8i", 0, 0, 0.3341]], "relaxed_in": "r²SCAN", "starting_structure": "a guess, made by putting other elements into a known structure and scaling its cell"}, "values": {"filled_shells": {"Y 4d": {"electrons_per_atom": 1.9, "centre_eV": -2.67, "lower_mark_eV": -6.0, "upper_mark_eV": -0.5}, "Pd 4d": {"electrons_per_atom": 9.3, "centre_eV": -3.28, "lower_mark_eV": -4.8, "upper_mark_eV": -1.7}, "P 3p": {"electrons_per_atom": 3.8, "centre_eV": -3.71, "lower_mark_eV": -5.7, "upper_mark_eV": -0.6}}, "states_at_the_fermi_level_per_eV_per_atom": 0.28, "mean_states_per_eV_per_atom_in_ranges_from_the_fermi_level": {"−1.5 to 0 eV": 0.58, "−0.3 to 0 eV": 0.39, "0 to 0.3 eV": 0.33, "0 to 1.5 eV": 0.52}, "shares_at_the_fermi_level_percent": {"Y 4d": 35, "Pd 4d": 29, "P 3p": 14, "the rest": 22}, "states_at_the_fermi_level_per_eV_per_atom_of_its_element": {"Y 4d": 0.3, "Pd 4d": 0.16, "P 3p": 0.23}}, "ground_state": {"method": "r²SCAN", "program": "our DFT code", "energy_above_hull_meV_per_atom": 183, "magnetic_order": "none"}, "notes_on_the_results": {"notes": ["Within 1.5 eV of the Fermi level the density of states, per eV and atom and averaged over about 0.1 eV, is highest (0.77) at −1.05 eV. Within 1.5 eV of the Fermi level it is lowest (0.27) at +0.05 eV."]}, "run_times": {"this_property": ["Our DFT code, r²SCAN single point with density of states (12 atoms, 7×7×7 k-mesh, 13×13×13 k-mesh for the density of states): 46 s on 16 vCPUs (AMD EPYC)."]}}